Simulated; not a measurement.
{"series": "Wet etching by water, helped by H₃PO₄, with 3 further water molecules: Si–Si bonds of a centre with F in cages cut from silicon", "what_changes": "the site", "about": "These values are gathered from the members' own records, and the series may have further members that aren't given here. A pair of members is compared in the methods that have both. The methods disagree on it if two put it in opposite orders, each by more than any stated margin, and it's otherwise too close to tell if one is within that margin. Signs are counted likewise. A percentage is null where the mean size is within the margin. Agreement between methods doesn't show that they're right.", "quantities": [{"quantity": "the free-energy barrier at 25 °C, in kJ/mol, as the largest rise from the separate reactants, their complex or an intermediate", "methods_and_checks": ["Each cluster is a free molecule, whose name gives the bond that breaks after a dash, or as atoms 1 and 2 of its SMILES, and one step's rate isn't a film's etch rate. The functionals' values are def2-TZVPD single points by PySCF 2.15.1, in SMD water unless another continuum is named, on B3LYP-D4's structures, which a learned potential proposed, and with B3LYP-D4's vibrations. Any CCSD(T) is Psi4 1.11's DLPNO, with MP2's correction to the basis limit and ωB97M-V's solvation. The separate reactants are the cluster alone, and the etchant with its waters, each at 1 mol/L but for water, which is pure. Every method's barrier is along the path whose top is the lowest found by ωB97M-V, though it may start from a minimum beside that path, and every method's highest free energy is on that same path, which needn't be the lowest by the other methods. These calculations missed their check against measurements. ωB97M-V's barriers are 13 kJ/mol (17%) off on average for molecules in water, and order 49 of 53 clearly different pairs rightly, but its differences are about as far off as the measured ones are large. Against films' etch rates it's 27 kJ/mol (30%) off for Si, Ge and their compounds, and 44 (54%) too low for metals' oxides. It orders only 24 of 35 clear pairs of films rightly, and wrongly makes nitride faster than silica in dilute HF, and Ge slower than Si in H₂O₂.", "Water's own path also runs in such a bath, so a barrier above water's doesn't mean that this etchant slows the step."], "members": [{"member": "SiF–Si at a corner of a ten-atom cage cut from silicon and capped with H, as on a (111) face", "note": "Associative.", "ωB97M-V": 107.0, "PBE0-D3(BJ)": 106.1, "r²SCAN-D4": 104.6, "LC-ωPBE-D3(BJ)": 119.5, "ωB97M-V in C-PCM": 110.5}, {"member": "SiF₂–Si on an edge of a ten-atom cage cut from silicon and capped with H, as on a (100) face", "note": "Associative.", "ωB97M-V": 78.7, "PBE0-D3(BJ)": 80.5, "r²SCAN-D4": 78.8, "LC-ωPBE-D3(BJ)": 94.2, "ωB97M-V in C-PCM": 98.2}], "agreement": {"margin": 4.0, "all methods": {"on_each_member's_sign": {"agree": 2, "disagree": 0}, "on_each_pair's_order": {"agree": 1, "disagree": 0}}, "PBE0-D3(BJ) against ωB97M-V": {"on_each_member's_sign": {"agree": 2, "disagree": 0}, "on_each_pair's_order": {"agree": 1, "disagree": 0}, "mean_difference": 0.45, "mean_absolute_difference_as_percent_of_the_mean_size": 1.5, "mean_absolute_difference_in_changes_between_members_as_percent_of_their_mean_size": 9.5}, "r²SCAN-D4 against ωB97M-V": {"on_each_member's_sign": {"agree": 2, "disagree": 0}, "on_each_pair's_order": {"agree": 1, "disagree": 0}, "mean_difference": -1.15, "mean_absolute_difference_as_percent_of_the_mean_size": 1.3, "mean_absolute_difference_in_changes_between_members_as_percent_of_their_mean_size": 8.8}, "LC-ωPBE-D3(BJ) against ωB97M-V": {"on_each_member's_sign": {"agree": 2, "disagree": 0}, "on_each_pair's_order": {"agree": 1, "disagree": 0}, "mean_difference": 14.0, "mean_absolute_difference_as_percent_of_the_mean_size": 15.1, "mean_absolute_difference_in_changes_between_members_as_percent_of_their_mean_size": 10.6}, "ωB97M-V in C-PCM against ωB97M-V": {"on_each_member's_sign": {"agree": 2, "disagree": 0}, "on_each_pair's_order": {"agree": 1, "disagree": 0}, "mean_difference": 11.5, "mean_absolute_difference_as_percent_of_the_mean_size": 12.4, "mean_absolute_difference_in_changes_between_members_as_percent_of_their_mean_size": 56.5}}}, {"quantity": "the path's highest free energy above the separate reactants at 25 °C, in kJ/mol", "methods_and_checks": ["Each cluster is a free molecule, whose name gives the bond that breaks after a dash, or as atoms 1 and 2 of its SMILES, and one step's rate isn't a film's etch rate. The functionals' values are def2-TZVPD single points by PySCF 2.15.1, in SMD water unless another continuum is named, on B3LYP-D4's structures, which a learned potential proposed, and with B3LYP-D4's vibrations. Any CCSD(T) is Psi4 1.11's DLPNO, with MP2's correction to the basis limit and ωB97M-V's solvation. The separate reactants are the cluster alone, and the etchant with its waters, each at 1 mol/L but for water, which is pure. Every method's barrier is along the path whose top is the lowest found by ωB97M-V, though it may start from a minimum beside that path, and every method's highest free energy is on that same path, which needn't be the lowest by the other methods. These calculations missed their check against measurements. ωB97M-V's barriers are 13 kJ/mol (17%) off on average for molecules in water, and order 49 of 53 clearly different pairs rightly, but its differences are about as far off as the measured ones are large. Against films' etch rates it's 27 kJ/mol (30%) off for Si, Ge and their compounds, and 44 (54%) too low for metals' oxides. It orders only 24 of 35 clear pairs of films rightly, and wrongly makes nitride faster than silica in dilute HF, and Ge slower than Si in H₂O₂.", "Water's own path also runs in such a bath, so a barrier above water's doesn't mean that this etchant slows the step."], "members": [{"member": "SiF–Si at a corner of a ten-atom cage cut from silicon and capped with H, as on a (111) face", "ωB97M-V": 107.0, "PBE0-D3(BJ)": 106.1, "r²SCAN-D4": 104.6, "LC-ωPBE-D3(BJ)": 119.5, "ωB97M-V in C-PCM": 110.5}, {"member": "SiF₂–Si on an edge of a ten-atom cage cut from silicon and capped with H, as on a (100) face", "ωB97M-V": 78.7, "PBE0-D3(BJ)": 80.5, "r²SCAN-D4": 78.8, "LC-ωPBE-D3(BJ)": 94.2, "ωB97M-V in C-PCM": 98.2}], "agreement": {"margin": 4.0, "all methods": {"on_each_member's_sign": {"agree": 2, "disagree": 0}, "on_each_pair's_order": {"agree": 1, "disagree": 0}}, "PBE0-D3(BJ) against ωB97M-V": {"on_each_member's_sign": {"agree": 2, "disagree": 0}, "on_each_pair's_order": {"agree": 1, "disagree": 0}, "mean_difference": 0.45, "mean_absolute_difference_as_percent_of_the_mean_size": 1.5, "mean_absolute_difference_in_changes_between_members_as_percent_of_their_mean_size": 9.5}, "r²SCAN-D4 against ωB97M-V": {"on_each_member's_sign": {"agree": 2, "disagree": 0}, "on_each_pair's_order": {"agree": 1, "disagree": 0}, "mean_difference": -1.15, "mean_absolute_difference_as_percent_of_the_mean_size": 1.3, "mean_absolute_difference_in_changes_between_members_as_percent_of_their_mean_size": 8.8}, "LC-ωPBE-D3(BJ) against ωB97M-V": {"on_each_member's_sign": {"agree": 2, "disagree": 0}, "on_each_pair's_order": {"agree": 1, "disagree": 0}, "mean_difference": 14.0, "mean_absolute_difference_as_percent_of_the_mean_size": 15.1, "mean_absolute_difference_in_changes_between_members_as_percent_of_their_mean_size": 10.6}, "ωB97M-V in C-PCM against ωB97M-V": {"on_each_member's_sign": {"agree": 2, "disagree": 0}, "on_each_pair's_order": {"agree": 1, "disagree": 0}, "mean_difference": 11.5, "mean_absolute_difference_as_percent_of_the_mean_size": 12.4, "mean_absolute_difference_in_changes_between_members_as_percent_of_their_mean_size": 56.5}}}]}